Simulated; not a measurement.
{"material": "Pa-3 CoS₂(100) on Pmc2₁ AlInN₂(100) [wurtzite (11-20)]", "family": "metals on semiconductors and insulators", "design": {"substrate": "AlInN2", "film": "CoS2", "fit": 1}, "method": "One abrupt interface between two stoichiometric slabs in vacuum, at 0 K, with the film strained to the substrate. Indices are on the axes of each space group's standard setting. Each crystal was relaxed beforehand in r²SCAN+rVV10 in VASP. The learned potential PET-MAD ranked its faces and endings, and with D3 chose the arrangement, and but for magnetic metals and some other magnets set the film's thinning and inner displacements and each slab's far face, which DFT holds as they are. r²SCAN+rVV10 in our DFT code (PAW, 480 eV, dipole correction) relaxed up to 6 Å on each side of the interface, and the same atoms of each slab alone, for up to three pairs of endings. The values are those of the pair with the highest work of separation less the cost of its two cuts, which is the potential's less what the bare slabs gain in DFT. Band edges are those of the unstrained bulk crystals in HSE06, plus any spin–orbit shift from r²SCAN in VASP, lined up by the atoms' potentials in each slab's middle, and followed to the interface along any field there.", "check_against_measurements": {"summary": "The barriers were compared with published measurements on 249 pairs, whatever face was measured and with a pair's two barriers related by its measured gap, and were 0.45 eV off for electrons and 0.53 for holes (root mean square), with the largest misses on wide gaps. Their differences between two substrates under one metal beat predicting none, though for electrons only narrowly without the gaps of over 5 eV, but those between two metals on one substrate didn't: they were 0.44 eV off against 0.38, though 70% of those measured at 0.2 eV or more had the right sign. The works were compared with those of 62 pairs, mostly from liquid drops on ceramics or glass and then raised by 28% (the median by which the solid metals' calculated surface energies exceed their liquids' measured surface tensions), and were 0.76 J/m² too high on average, most of all on nitrides, SiC and diamond, and their differences were worse than predicting none (1.04 against 0.54 J/m²). The dipole is unchecked. Where two metals' barriers were calculated to differ by 0.65 eV or more, the measured difference was typically a third of that, so a ranking of metals is the calculation's, and may not hold in real contacts. The 25 electron barriers that were calculated at 0.6 eV or less, with 1.5 eV or more for holes, were 0.5 eV too low on average. About a fifth of the library was added after this comparison: most of its magnets, ordered alloys and semimetals, every crystal of over 24 atoms, and those with Pr, Nd or a noble gas. Eleven electron barriers with those metals, seven of them Cr's, were then 0.77 eV off, or 0.43 without Cr on BN, which was 2.2 eV too low. Three more were stopped unfinished.", "properties": {"electron barrier": {"bar": "missed, with an error in a change of substrate of 0.63 eV, against a bar of 0.40 and 1.31 for predicting no change", "least_change_taken_as_resolved": "0.65 eV"}, "hole barrier": {"bar": "missed, with an error in a change of substrate of 0.80 eV, against a bar of 0.40 and 1.71 for predicting no change", "least_change_taken_as_resolved": "0.8 eV"}}, "failed": {"a barrier's change between two metals on one substrate": "an error of 0.44 eV, against a bar of 0.40 and 0.38 for predicting no change", "work of separation": "an error in a change of 1.04 J/m², against a bar of 0.45 and 0.54 for predicting no change"}}, "known_limit": "Against measurements of liquid metals on crystals with a gap, this method's works of separation did worse than predicting no change. They are those of ideal, clean faces, and can be many times the measured ones, above all on diamond, SiC and nitrides.", "warnings": ["r²SCAN often makes a magnetic metal's moments too large, as it may CoS₂'s.", "Under this face, AlInN₂'s ordered cell has planes with unlike shares of In and Al, where a random alloy's are alike. So its bare levels and the values belong to this ordering and ending, and needn't be the alloy's.", "AlInN₂ is a small ordered cell, which stands for a crystal whose mixed atoms are usually disordered. Its gap and band edges may differ from a random one's by a few tenths of an eV.", "Nothing tests how far the two crystals would react in time, or whether this interface could be grown. Other faces, endings or oxygen contents can give very different values."], "substrate": {"formula": "AlInN2", "space_group": "Pmc2_1", "lattice_lengths_A": [3.288, 5.762, 5.368], "face": "(100)", "cells_in_the_ending": 1, "outer_planes_before_relaxing": "Al₂N₂, In₂N₂ at 1.6 Å", "on_the_relaxed_bare_face": "each element's outermost atom lies at a depth of 0.0 Å for N, 0.3 Å for Al and 1.6 Å for In", "hse06_gap_eV": 2.51, "r2scan_rvv10_gap_without_spin_orbit_coupling_eV": 1.75, "spin_orbit_coupling_included": true, "bare_ionisation_energy_eV": 6.79, "bare_electron_affinity_eV": 4.28}, "film": {"formula": "CoS2", "space_group": "Pa-3", "lattice_lengths_A": [5.504, 5.504, 5.504], "face": "(100)", "cells_in_the_ending": 1, "outer_planes_before_relaxing": "S₂, Co₂ at 0.6 Å, S₂ at 1.2 Å, S₂ at 2.8 Å", "on_the_relaxed_bare_face": "each element's outermost atom lies at a depth of 0.0 Å for S and 0.7 Å for Co", "note": "The lattice lengths are the unstrained crystal's, and the bare levels the strained film's.", "bare_work_function_eV": 4.84}, "fit": "1 cell of CoS₂(100) on 1 of AlInN₂(100), with [001] along [001], in 30.9 Å² and 78 atoms; the film is strained by +4.7% and −2.5% in the plane and −1.2% along its normal", "values": {"electron_barrier_eV": 0.27, "hole_barrier_eV": 2.24, "work_of_separation_J_per_m2": 2.07, "shortest_distance_across_A": 2.12, "interface_dipole_eV": 0.29}, "standard_errors": {}, "definitions": {"electron_barrier_eV": "The substrate's conduction edge less the Fermi level.", "hole_barrier_eV": "The Fermi level less the substrate's valence edge.", "work_of_separation_J_per_m2": "The energy to part the interface into two relaxed slabs, with the film still strained.", "shortest_distance_across_A": "The shortest distance between an atom of the substrate and one of the film.", "interface_dipole_eV": "How far joining raises the film's levels against the substrate's, from where a common vacuum level puts them."}, "search": ["the learned potential PET-MAD, with D3's dispersion, relaxed 32 placings of 2 pairs of endings, and has a work of separation of 1.89 J/m² for this one", "AlInN₂ ends, before relaxing and in one cell of its face, in Al₂N₂, In₂N₂ at 1.6 Å", "CoS₂ ends, before relaxing and in one cell of its face, in S₂, Co₂ at 0.6 Å, S₂ at 1.2 Å, S₂ at 2.8 Å", "AlInN₂'s indices are on its ordered cell's axes, and its (100) is the (11-20) face of its parent wurtzite", "the potential has no spin, and was given Ni in place of Co", "in the search, magnetic CoS₂ kept its bulk's structure throughout"], "other_endings": ["in the same DFT with AlInN₂ ending in In₂N₂, Al₂N₂ at 1.6 Å, which ranks 0.63 J/m² behind: electron barrier 0.83 eV, hole barrier 1.68 eV, dipole +0.81 eV and work of separation 1.44 J/m², with a bare ionisation energy of 5.71 eV for AlInN₂ and Co–N nearest across (its joined cell's furthest atom, of In, moved 0.16 Å)"], "bonding": "shortest distance across 2.12 Å (Co–N, the film's atom first); contacts within 1.17 times their covalent radii and 0.7 Å of both atoms' shortest: Co–N 6.5 per nm² at 2.12 Å, S–Al 6.5 per nm² at 2.35 Å", "magnetism": ["bulk CoS₂ is ferromagnetic, with 1.0 µB on Co and 1.0 µB for each formula unit, which came lowest from 6 collinear starts in VASP's r²SCAN before it was relaxed, by 59 meV for each magnetic atom; longer and non-collinear orders weren't tried, and the real crystal's may differ", "in our DFT code's spheres, which differ from VASP's, its magnetic atoms nearest the interface have 1.0 µB on Co, against 1.1 µB on Co at the bare face; inside the slab they have 1.0 µB on Co", "with spins started as in the bulk, the joined cell has 10.0 µB, and its parts 10.0"], "moments_of_the_structures_atoms_bohr_magnetons": [0.0, 0.0, -0.0, -0.0, 0.0, 0.0, 0.0, 0.0, 0.0, 0.0, 0.0, 0.0, 0.0, 0.0, 0.0, 0.0, 0.0, 0.0, 0.0, 0.0, 0.0, 0.0, 0.0, 0.0, 0.0, 0.0, 0.0, 0.0, 0.0, 0.0, 0.0, -0.0, 0.0, 0.0, 0.0, 0.0, -0.0, -0.0, -0.0, 0.0, 0.0, 0.0, -0.0, -0.0, 0.0, 0.0, -0.02, -0.02, -0.05, -0.05, 1.13, 1.13, -0.04, -0.04, 0.02, 0.02, 0.96, 0.96, -0.02, -0.02, -0.01, -0.01, 1.03, 1.03, -0.01, -0.01, -0.0, -0.0, 1.02, 1.02, -0.02, -0.02, -0.01, -0.01, 1.0, 1.0, 0.01, 0.01], "structure": {"cell_A": [[5.368, 0.0, 0.0], [0.0, 5.762, 0.0], [0.0, 0.0, 44.8]], "symbols": "In In N N Al Al N N In In N N Al Al N N In In N N Al Al N N In In N N Al Al N N In In N N Al Al N N In In N N Al Al N N S S Co Co S S S S Co Co S S S S Co Co S S S S Co Co S S S S Co Co S S", "substrate_atoms": 48, "positions_from_the_learned_potential_A": [[0.07, 4.85, 6.65], [2.76, 0.91, 6.65], [2.13, 4.69, 6.61], [4.81, 1.07, 6.61], [2.67, 3.81, 8.17], [5.36, 1.95, 8.17], [4.55, 3.65, 8.15], [1.87, 2.11, 8.15], [5.36, 4.75, 9.83], [2.67, 1.01, 9.83], [2.18, 4.67, 9.84], [4.86, 1.1, 9.84], [2.7, 3.81, 11.47], [0.01, 1.96, 11.47], [4.57, 3.65, 11.47], [1.89, 2.11, 11.47], [0.0, 4.75, 13.11], [2.69, 1.01, 13.11], [2.19, 4.67, 13.11], [4.87, 1.09, 13.11], [2.7, 3.81, 14.76], [0.01, 1.96, 14.76], [4.57, 3.65, 14.76], [1.89, 2.11, 14.76], [0.0, 4.75, 16.4], [2.69, 1.01, 16.4], [2.19, 4.67, 16.4], [4.87, 1.09, 16.4], [2.7, 3.81, 18.04], [0.01, 1.96, 18.04], [4.57, 3.65, 18.04], [1.89, 2.11, 18.04], [0.0, 4.75, 19.69], [2.69, 1.01, 19.69], [2.19, 4.67, 19.69], [4.87, 1.09, 19.69], [2.7, 3.79, 21.3], [0.01, 1.97, 21.3], [4.59, 3.68, 21.37], [1.9, 2.08, 21.37], [5.34, 4.79, 23.04], [2.66, 0.97, 23.04], [2.15, 4.65, 22.91], [4.83, 1.11, 22.91], [2.69, 3.69, 24.43], [0.0, 2.06, 24.43], [4.52, 3.7, 24.72], [1.84, 2.06, 24.72], [2.86, 3.69, 38.19], [0.18, 2.07, 38.19], [2.27, 1.44, 37.6], [4.96, 4.32, 37.6], [1.68, 4.95, 37.0], [4.37, 0.81, 37.0], [4.37, 3.69, 35.47], [1.68, 2.07, 35.47], [4.96, 1.44, 34.88], [2.27, 4.32, 34.88], [0.18, 4.95, 34.28], [2.86, 0.81, 34.28], [2.86, 3.69, 32.75], [0.18, 2.07, 32.75], [2.27, 1.44, 32.16], [4.96, 4.32, 32.16], [1.68, 4.95, 31.56], [4.37, 0.81, 31.56], [4.37, 3.69, 30.04], [1.68, 2.07, 30.04], [4.96, 1.44, 29.44], [2.27, 4.32, 29.44], [0.18, 4.95, 28.84], [2.86, 0.81, 28.84], [2.86, 3.69, 27.32], [0.18, 2.07, 27.32], [2.27, 1.44, 26.72], [4.96, 4.32, 26.72], [1.68, 4.95, 26.12], [4.37, 0.81, 26.12]], "relaxed_positions_A": [[0.07, 4.85, 6.65], [2.76, 0.91, 6.65], [2.13, 4.69, 6.61], [4.81, 1.07, 6.61], [2.67, 3.81, 8.17], [5.36, 1.95, 8.17], [4.55, 3.65, 8.15], [1.87, 2.11, 8.15], [5.36, 4.75, 9.83], [2.67, 1.01, 9.83], [2.18, 4.67, 9.84], [4.86, 1.1, 9.84], [2.7, 3.81, 11.47], [0.01, 1.96, 11.47], [4.57, 3.65, 11.47], [1.89, 2.11, 11.47], [0.0, 4.75, 13.11], [2.69, 1.01, 13.11], [2.19, 4.67, 13.11], [4.87, 1.09, 13.11], [2.7, 3.81, 14.76], [0.01, 1.96, 14.76], [4.57, 3.65, 14.76], [1.89, 2.11, 14.76], [0.0, 4.75, 16.4], [2.69, 1.01, 16.4], [2.19, 4.67, 16.4], [4.87, 1.09, 16.4], [2.7, 3.81, 18.04], [0.01, 1.96, 18.04], [4.57, 3.65, 18.04], [1.89, 2.11, 18.04], [0.0, 4.75, 19.69], [2.69, 1.01, 19.69], [2.19, 4.67, 19.69], [4.87, 1.09, 19.69], [2.7, 3.79, 21.3], [0.01, 1.97, 21.3], [4.58, 3.68, 21.36], [1.9, 2.08, 21.36], [5.34, 4.78, 23.06], [2.65, 0.98, 23.06], [2.15, 4.65, 22.91], [4.83, 1.11, 22.91], [2.67, 3.71, 24.45], [-0.01, 2.05, 24.45], [4.51, 3.69, 24.71], [1.82, 2.07, 24.71], [2.87, 3.69, 38.21], [0.18, 2.07, 38.21], [2.28, 1.44, 37.61], [4.96, 4.32, 37.61], [1.69, 4.95, 37.02], [4.37, 0.81, 37.02], [4.37, 3.69, 35.49], [1.69, 2.07, 35.49], [4.96, 1.44, 34.89], [2.28, 4.32, 34.89], [0.18, 4.95, 34.3], [2.87, 0.81, 34.3], [2.87, 3.69, 32.77], [0.18, 2.07, 32.77], [2.28, 1.44, 32.17], [4.96, 4.32, 32.17], [1.69, 4.95, 31.58], [4.37, 0.81, 31.58], [4.36, 3.72, 30.06], [1.67, 2.04, 30.06], [4.96, 1.42, 29.46], [2.28, 4.33, 29.46], [0.18, 4.91, 28.82], [2.87, 0.85, 28.82], [2.89, 3.72, 27.37], [0.21, 2.04, 27.37], [2.29, 1.48, 26.69], [4.97, 4.28, 26.69], [1.68, 4.95, 26.17], [4.37, 0.81, 26.17]], "largest_force_eV_per_A": 0.054}, "run_times": ["structure search with the learned potential PET-MAD and D3 (78 atoms): 161 s on 16 vCPUs (Intel Xeon).", "r²SCAN+rVV10 potentials and edges of a bulk crystal in our DFT code (8 atoms): 5 s on 16 vCPUs (AMD EPYC).", "HSE06 band edges of a bulk crystal in our DFT code (8 atoms): 9 s on 16 vCPUs (AMD EPYC).", "r²SCAN+rVV10 relaxation of a slab in our DFT code, 5 runs (30 to 78 atoms): 61 to 703 s each on 16 vCPUs (AMD EPYC, Intel Xeon).", "r²SCAN+rVV10 single point of a slab in our DFT code, 5 runs (30 to 78 atoms): 29 to 255 s each on 16 vCPUs (AMD EPYC, Intel Xeon)."]}